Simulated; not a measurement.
{"material": "R3m InSe(0001) on Fd-3m C(110)", "family": "junctions of semiconductors and insulators", "design": {"substrate": "C", "film": "InSe R3m", "fit": 1}, "method": "One abrupt interface between two stoichiometric slabs in vacuum, at 0 K, with the film strained to the substrate. Indices are on the axes of each space group's standard setting. Each crystal was relaxed beforehand in r²SCAN+rVV10 in VASP. The learned potential PET-MAD ranked its faces and endings, and with D3 chose the arrangement, and but for magnetic metals and some other magnets set the film's thinning and inner displacements and each slab's far face, which DFT holds as they are. r²SCAN+rVV10 in our DFT code (PAW, 480 eV, dipole correction) relaxed up to 6 Å on each side of the interface, and the same atoms of each slab alone, for up to three pairs of endings. The values are those of the pair with the highest work of separation less the cost of its two cuts, which is the potential's less what the bare slabs gain in DFT. A bare slab of diamond, Si, Ge or SiC is then run again, as a single point, from alternating spins on its atoms that lack a fourth neighbour. If that lowers it by over 0.02 J/m², the joined cell is run from the same start. A cell that spin lowers by over 0.005 J/m², and leaves with a force of over 0.3 eV/Å, is relaxed again with it, and each cell's lowest state counts. That is done for the first pair of endings, and for any other that trails it by less than the first's bare slabs gain plus 0.15 J/m², and their ranking then counts each joined cell's gain too. Band edges are those of the unstrained bulk crystals in HSE06, plus any spin–orbit shift, lined up by the atoms' potentials in each slab's middle, and followed to the interface along any field there. The spin–orbit shifts of InSe are from r²SCAN in VASP.", "check_against_measurements": {"summary": "The valence offsets were compared with published measurements on 103 pairs, whatever face was measured, and the conduction offsets on 40, many of them derived from measured gaps. They were 0.91 and 0.93 eV off (root mean square). Half of the valence offsets were within 0.38 eV, but 19 missed by over 1 eV, and the worst by 3.9 eV. Sorted afterwards, those with a face that is said to be made neutral by a partly filled plane, or with a warning of a field, did no better than predicting no change, and those with a gap of over 6 eV were about 1.2 eV off. The work and the dipole are unchecked. About a fifth of the library was added after this comparison: most of its magnets, ordered alloys and semimetals, every crystal of over 24 atoms, and those with Pr, Nd or a noble gas.", "properties": {"valence offset": {"bar": "missed, with a mean error in a change of 0.92 eV, against a bar of 0.35 and 1.76 for predicting no change", "least_change_taken_as_resolved": "0.95 eV"}, "conduction offset": {"bar": "missed, with a mean error in a change of 0.70 eV, against a bar of 0.35 and 1.42 for predicting no change", "least_change_taken_as_resolved": "0.95 eV"}}}, "known_limit": "Our DFT code often warns that a k-mesh, which is shifted off Γ, lacks the crystal's symmetry. For 107 bulk crystals with that warning, the HSE06 gaps were within 0.1 eV of VASP's. Its effect on the slabs is untested.", "warnings": ["Nothing tests how far the two crystals would react in time, or whether this interface could be grown. Other faces, endings or oxygen contents can give very different values."], "caution": "Some of these results are doubtful; see the notes after them.", "substrate": {"formula": "C", "space_group": "Fd-3m", "lattice_lengths_A": [3.559, 3.559, 3.559], "face": "(110)", "cells_in_the_ending": 1, "outer_planes_before_relaxing": "C₂, C₂ at 1.3 Å, C₂ at 2.5 Å", "hse06_gap_eV": 5.3, "r2scan_rvv10_gap_without_spin_orbit_coupling_eV": 4.34, "spin_orbit_coupling_included": false, "bare_ionisation_energy_eV": 6.66, "bare_electron_affinity_eV": 1.35}, "film": {"formula": "InSe", "space_group": "R3m", "lattice_lengths_A": [4.022, 4.022, 25.297], "face": "(0001)", "cells_in_the_ending": 1, "outer_planes_before_relaxing": "Se, In at 1.3 Å", "on_the_relaxed_bare_face": "each element's outermost atom lies at a depth of 0.0 Å for Se and 1.2 Å for In", "note": "The lattice lengths are the unstrained crystal's, and the bare levels the strained film's.", "hse06_gap_eV": 1.12, "r2scan_rvv10_gap_without_spin_orbit_coupling_eV": 0.8, "spin_orbit_coupling_included": true, "bare_ionisation_energy_eV": 5.69, "bare_electron_affinity_eV": 4.57}, "fit": "5 cells of InSe(0001) on 8 of C(110), with [10-10] along [001], in 71.6 Å² and 252 atoms; the film is strained by +2.2% and +0.1% in the plane and −0.7% along its normal", "values": {"valence_offset_eV": 1.0, "conduction_offset_eV": -3.18, "work_of_separation_J_per_m2": 0.34, "shortest_distance_across_A": 3.34, "interface_dipole_eV": 0.04, "alignment": "straddling (type I), with the lower conduction edge in InSe and the higher valence edge in InSe"}, "standard_errors": {}, "definitions": {"valence_offset_eV": "The film's valence edge less the substrate's.", "conduction_offset_eV": "The film's conduction edge less the substrate's.", "work_of_separation_J_per_m2": "The energy to part the interface into two relaxed slabs, with the film still strained.", "shortest_distance_across_A": "The shortest distance between an atom of the substrate and one of the film.", "interface_dipole_eV": "How far joining raises the film's levels against the substrate's, from where a common vacuum level puts them."}, "search": ["the learned potential PET-MAD, with D3's dispersion, relaxed 32 placings, and has a work of separation of 0.30 J/m² for this one", "C ends, before relaxing and in one cell of its face, in C₂, C₂ at 1.3 Å, C₂ at 2.5 Å", "InSe ends, before relaxing and in one cell of its face, in Se, In at 1.3 Å", "the far face of C, away from the interface, is capped with hydrogen, which the count of atoms includes"], "other_endings": [], "bonding": "shortest distance across 3.34 Å (Se–C, the film's atom first); contacts within 1.17 times their covalent radii and 0.7 Å of both atoms' shortest: none", "structure": {"cell_A": [[0.0, 7.118, 0.0], [-10.066, -3.559, 0.0], [0.0, 0.0, 51.2]], "symbols": "C C C C C C C C C C C C C C C C C C C C C C H H C C C C C C C C C C C C C C C C C C C C C C H H C C C C C C C C C C C C C C C C C C C C C C H H C C C C C C C C C C C C C C C C C C C C C C H H C C C C C C C C C C C C C C C C C C C C C C H H C C C C C C C C C C C C C C C C C C C C C C H H C C C C C C C C C C C C C C C C C C C C C C H H C C C C C C C C C C C C C C C C C C C C C C H H Se In In Se Se In In Se Se In In Se Se In In Se Se In In Se Se In In Se Se In In Se Se In In Se Se In In Se Se In In Se Se In In Se Se In In Se Se In In Se Se In In Se Se In In Se", "substrate_atoms": 192, "positions_from_the_learned_potential_A": [[-6.29, 2.65, 7.44], [-7.55, 1.8, 7.44], [-7.55, 0.89, 8.66], [-6.29, 0.0, 8.66], [-6.29, 2.67, 9.92], [-7.55, 1.78, 9.92], [-7.55, 0.89, 11.17], [-6.29, -0.0, 11.17], [-6.29, 2.67, 12.43], [-7.55, 1.78, 12.43], [-7.55, 0.89, 13.69], [-6.29, -0.0, 13.69], [-6.29, 2.67, 14.95], [-7.55, 1.78, 14.95], [-7.55, 0.89, 16.21], [-6.29, -0.0, 16.21], [-6.29, 2.66, 17.46], [-7.55, 1.78, 17.46], [-7.55, 0.86, 18.76], [-6.3, 0.03, 18.76], [-6.29, 2.56, 19.82], [-7.55, 1.89, 19.82], [-6.29, 3.25, 6.52], [-7.55, 1.2, 6.52], [-6.29, -0.91, 7.44], [-7.55, -1.76, 7.44], [-7.55, 4.44, 8.66], [-6.29, 3.56, 8.66], [-6.29, -0.89, 9.92], [-7.55, -1.78, 9.92], [-7.55, 4.45, 11.17], [-6.29, 3.56, 11.17], [-6.29, -0.89, 12.43], [-7.55, -1.78, 12.43], [-7.55, 4.45, 13.69], [-6.29, 3.56, 13.69], [-6.29, -0.89, 14.95], [-7.55, -1.78, 14.95], [-7.55, 4.45, 16.21], [-6.29, 3.56, 16.21], [-6.29, -0.89, 17.46], [-7.55, -1.78, 17.46], [-7.55, 4.41, 18.76], [-6.29, 3.59, 18.75], [-6.29, -1.0, 19.82], [-7.55, -1.67, 19.82], [-6.29, -0.31, 6.52], [-7.55, -2.36, 6.52], [-3.77, 2.65, 7.44], [-5.03, 1.8, 7.44], [-5.03, 0.89, 8.66], [-3.78, 0.0, 8.66], [-3.78, 2.67, 9.92], [-5.03, 1.78, 9.92], [-5.03, 0.89, 11.17], [-3.77, -0.0, 11.17], [-3.77, 2.67, 12.43], [-5.03, 1.78, 12.43], [-5.03, 0.89, 13.69], [-3.77, -0.0, 13.69], [-3.77, 2.67, 14.95], [-5.03, 1.78, 14.95], [-5.03, 0.89, 16.21], [-3.77, -0.0, 16.21], [-3.78, 2.66, 17.46], [-5.03, 1.78, 17.46], [-5.04, 0.86, 18.75], [-3.78, 0.03, 18.75], [-3.77, 2.56, 19.82], [-5.03, 1.89, 19.82], [-3.78, 3.25, 6.52], [-5.03, 1.2, 6.52], [-3.77, -0.91, 7.44], [-5.03, -1.76, 7.44], [-5.03, 4.44, 8.66], [-3.78, 3.56, 8.66], [-3.78, -0.89, 9.92], [-5.03, 5.34, 9.92], [-5.03, 4.45, 11.17], [-3.77, 3.56, 11.17], [-3.77, -0.89, 12.43], [-5.03, 5.34, 12.43], [-5.03, 4.45, 13.69], [-3.77, 3.56, 13.69], [-3.77, -0.89, 14.95], [-5.03, 5.34, 14.95], [-5.03, 4.45, 16.21], [-3.77, 3.56, 16.21], [-3.78, -0.89, 17.46], [-5.04, -1.78, 17.47], [-5.04, 4.42, 18.75], [-3.78, 3.58, 18.75], [-3.77, -1.0, 19.82], [-5.03, -1.66, 19.82], [-3.78, -0.31, 6.52], [-5.03, 4.76, 6.52], [-1.26, 2.65, 7.44], [-2.52, 1.8, 7.44], [-2.52, 0.89, 8.66], [-1.26, 0.0, 8.66], [-1.26, 2.67, 9.92], [-2.52, 1.78, 9.92], [-2.52, 0.89, 11.17], [-1.26, 0.0, 11.17], [-1.26, 2.67, 12.43], [-2.52, 1.78, 12.43], [-2.52, 0.89, 13.69], [-1.26, 0.0, 13.69], [-1.26, 2.67, 14.95], [-2.52, 1.78, 14.95], [-2.52, 0.89, 16.21], [-1.26, 0.0, 16.21], [-1.26, 2.67, 17.46], [-2.52, 1.78, 17.47], [-2.52, 0.86, 18.75], [-1.26, 0.03, 18.75], [-1.26, 2.55, 19.82], [-2.51, 1.9, 19.82], [-1.26, 3.25, 6.52], [-2.52, 1.2, 6.52], [-1.26, 6.21, 7.44], [-2.52, 5.36, 7.44], [-2.52, 4.44, 8.66], [-1.26, 3.56, 8.66], [-1.26, 6.23, 9.92], [-2.52, 5.34, 9.92], [-2.52, 4.45, 11.17], [-1.26, 3.56, 11.17], [-1.26, 6.23, 12.43], [-2.52, 5.34, 12.43], [-2.52, 4.45, 13.69], [-1.26, 3.56, 13.69], [-1.26, 6.23, 14.95], [-2.52, 5.34, 14.95], [-2.52, 4.45, 16.21], [-1.26, 3.56, 16.21], [-1.26, 6.23, 17.46], [-2.52, 5.34, 17.46], [-2.52, 4.42, 18.75], [-1.26, 3.59, 18.75], [-1.26, 6.11, 19.81], [-2.52, 5.45, 19.82], [-1.26, -0.31, 6.52], [-2.52, 4.76, 6.52], [-8.81, -0.91, 7.44], [-0.0, 1.8, 7.44], [-0.0, 0.89, 8.66], [-8.81, 3.56, 8.66], [-8.81, -0.89, 9.92], [-10.07, -1.78, 9.92], [0.0, 0.89, 11.17], [-8.81, 3.56, 11.17], [-8.81, -0.89, 12.43], [0.0, 1.78, 12.43], [0.0, 0.89, 13.69], [-8.81, 3.56, 13.69], [-8.81, -0.89, 14.95], [0.0, 1.78, 14.95], [0.0, 0.89, 16.21], [-8.81, 3.56, 16.21], [-8.8, -0.89, 17.46], [-10.06, -1.78, 17.46], [-0.0, 0.86, 18.75], [-8.81, 3.58, 18.75], [-8.81, -1.0, 19.82], [-10.06, -1.67, 19.83], [-8.81, -0.31, 6.52], [-0.0, 1.2, 6.52], [-8.81, 2.65, 7.44], [-0.0, 5.36, 7.44], [-0.0, 4.44, 8.66], [-8.81, 0.0, 8.66], [-8.81, 2.67, 9.92], [-10.07, 1.78, 9.92], [0.0, 4.45, 11.17], [-8.81, -0.0, 11.17], [-8.81, 2.67, 12.43], [0.0, 5.34, 12.43], [0.0, 4.45, 13.69], [-8.81, -0.0, 13.69], [-8.81, 2.67, 14.95], [0.0, 5.34, 14.95], [0.0, 4.45, 16.21], [-8.81, -0.0, 16.21], [-8.81, 2.66, 17.46], [-0.0, 5.34, 17.46], [-0.0, 4.42, 18.75], [-8.81, 0.03, 18.76], [-8.81, 2.55, 19.82], [-0.01, 5.45, 19.82], [-8.81, 3.25, 6.52], [-0.0, 4.76, 6.52], [-1.01, 6.26, 44.68], [-9.06, 1.5, 43.43], [-9.06, 1.49, 40.63], [-3.02, 2.69, 39.39], [-9.06, 1.5, 36.3], [-1.01, 3.86, 35.05], [-1.01, 3.86, 32.26], [-9.06, 1.51, 31.02], [-1.01, 3.87, 27.92], [-9.06, -0.89, 26.68], [-7.05, 2.71, 23.89], [-1.02, 3.88, 22.66], [-5.03, -0.86, 44.68], [-3.02, 5.06, 43.43], [-3.02, 5.05, 40.63], [-7.05, 2.69, 39.39], [-3.02, 5.06, 36.3], [-5.04, 3.86, 35.05], [-5.04, 3.86, 32.26], [-3.02, 5.06, 31.02], [-5.04, 3.87, 27.92], [-3.02, 2.67, 26.69], [-1.0, 6.24, 23.87], [-5.03, 3.92, 22.68], [-3.02, 2.7, 44.68], [-1.01, 1.5, 43.43], [-1.01, 1.49, 40.63], [-5.04, -0.87, 39.39], [-1.01, 1.5, 36.3], [-3.02, 0.3, 35.05], [-3.02, 0.3, 32.26], [-1.01, 1.51, 31.02], [-3.02, 0.32, 27.92], [-1.01, 6.23, 26.67], [-9.06, -0.89, 23.87], [-3.03, 0.34, 22.67], [-9.06, -0.86, 44.68], [-7.05, -2.06, 43.43], [-7.05, -2.07, 40.63], [-1.01, 6.25, 39.39], [-7.05, -2.06, 36.3], [-9.06, 3.86, 35.05], [-9.06, 3.86, 32.26], [-7.05, -2.05, 31.02], [-9.06, 3.87, 27.92], [-7.05, 2.68, 26.69], [-5.03, -0.85, 23.91], [-9.05, 3.89, 22.64], [-7.05, 2.7, 44.68], [-5.03, 1.5, 43.43], [-5.04, 1.49, 40.63], [-9.06, -0.87, 39.39], [-5.04, 1.5, 36.3], [-7.05, 0.3, 35.05], [-7.05, 0.3, 32.26], [-5.04, 1.51, 31.02], [-7.05, 0.32, 27.92], [-5.04, -0.89, 26.69], [-3.02, 2.69, 23.9], [-7.04, 0.35, 22.68]], "relaxed_positions_A": [[-6.29, 2.65, 7.44], [-7.55, 1.8, 7.44], [-7.55, 0.89, 8.66], [-6.29, 0.0, 8.66], [-6.29, 2.67, 9.92], [-7.55, 1.78, 9.92], [-7.55, 0.89, 11.17], [-6.29, 0.0, 11.17], [-6.29, 2.67, 12.43], [-7.55, 1.78, 12.43], [-7.55, 0.89, 13.69], [-6.29, 0.0, 13.69], [-6.29, 2.67, 14.95], [-7.55, 1.78, 14.95], [-7.55, 0.89, 16.21], [-6.29, 0.0, 16.21], [-6.29, 2.67, 17.46], [-7.55, 1.78, 17.46], [-7.55, 0.86, 18.75], [-6.3, 0.03, 18.75], [-6.29, 2.58, 19.85], [-7.55, 1.87, 19.85], [-6.29, 3.25, 6.52], [-7.55, 1.2, 6.52], [-6.29, -0.91, 7.44], [-7.55, -1.76, 7.44], [-7.55, 4.44, 8.66], [-6.29, 3.56, 8.66], [-6.29, -0.89, 9.92], [-7.55, -1.78, 9.92], [-7.55, 4.45, 11.17], [-6.29, 3.56, 11.17], [-6.29, -0.89, 12.43], [-7.55, -1.78, 12.43], [-7.55, 4.45, 13.69], [-6.29, 3.56, 13.69], [-6.29, -0.89, 14.95], [-7.55, -1.78, 14.95], [-7.55, 4.45, 16.21], [-6.29, 3.56, 16.21], [-6.29, -0.89, 17.46], [-7.55, -1.78, 17.46], [-7.55, 4.42, 18.75], [-6.29, 3.58, 18.75], [-6.29, -0.98, 19.85], [-7.55, -1.69, 19.85], [-6.29, -0.31, 6.52], [-7.55, -2.36, 6.52], [-3.77, 2.65, 7.44], [-5.03, 1.8, 7.44], [-5.03, 0.89, 8.66], [-3.78, 0.0, 8.66], [-3.78, 2.67, 9.92], [-5.03, 1.78, 9.92], [-5.03, 0.89, 11.17], [-3.77, 0.0, 11.17], [-3.77, 2.67, 12.43], [-5.03, 1.78, 12.43], [-5.03, 0.89, 13.69], [-3.77, 0.0, 13.69], [-3.77, 2.67, 14.95], [-5.03, 1.78, 14.95], [-5.03, 0.89, 16.21], [-3.77, 0.0, 16.21], [-3.78, 2.67, 17.46], [-5.03, 1.78, 17.46], [-5.04, 0.86, 18.75], [-3.78, 0.03, 18.75], [-3.77, 2.58, 19.85], [-5.03, 1.87, 19.85], [-3.78, 3.25, 6.52], [-5.03, 1.2, 6.52], [-3.77, -0.91, 7.44], [-5.03, -1.76, 7.44], [-5.03, 4.44, 8.66], [-3.78, 3.56, 8.66], [-3.78, -0.89, 9.92], [-5.03, 5.34, 9.92], [-5.03, 4.45, 11.17], [-3.77, 3.56, 11.17], [-3.77, -0.89, 12.43], [-5.03, 5.34, 12.43], [-5.03, 4.45, 13.69], [-3.77, 3.56, 13.69], [-3.77, -0.89, 14.95], [-5.03, 5.34, 14.95], [-5.03, 4.45, 16.21], [-3.77, 3.56, 16.21], [-3.78, -0.89, 17.46], [-5.04, -1.78, 17.46], [-5.04, 4.42, 18.75], [-3.78, 3.59, 18.75], [-3.78, -0.98, 19.85], [-5.04, -1.69, 19.85], [-3.78, -0.31, 6.52], [-5.03, 4.76, 6.52], [-1.26, 2.65, 7.44], [-2.52, 1.8, 7.44], [-2.52, 0.89, 8.66], [-1.26, 0.0, 8.66], [-1.26, 2.67, 9.92], [-2.52, 1.78, 9.92], [-2.52, 0.89, 11.17], [-1.26, 0.0, 11.17], [-1.26, 2.67, 12.43], [-2.52, 1.78, 12.43], [-2.52, 0.89, 13.69], [-1.26, 0.0, 13.69], [-1.26, 2.67, 14.95], [-2.52, 1.78, 14.95], [-2.52, 0.89, 16.21], [-1.26, 0.0, 16.21], [-1.26, 2.67, 17.46], [-2.52, 1.78, 17.46], [-2.52, 0.86, 18.75], [-1.26, 0.03, 18.75], [-1.26, 2.58, 19.85], [-2.51, 1.87, 19.85], [-1.26, 3.25, 6.52], [-2.52, 1.2, 6.52], [-1.26, 6.21, 7.44], [-2.52, 5.36, 7.44], [-2.52, 4.44, 8.66], [-1.26, 3.56, 8.66], [-1.26, 6.23, 9.92], [-2.52, 5.34, 9.92], [-2.52, 4.45, 11.17], [-1.26, 3.56, 11.17], [-1.26, 6.23, 12.43], [-2.52, 5.34, 12.43], [-2.52, 4.45, 13.69], [-1.26, 3.56, 13.69], [-1.26, 6.23, 14.95], [-2.52, 5.34, 14.95], [-2.52, 4.45, 16.21], [-1.26, 3.56, 16.21], [-1.27, 6.23, 17.46], [-2.52, 5.34, 17.46], [-2.52, 4.42, 18.75], [-1.26, 3.59, 18.75], [-1.26, 6.14, 19.85], [-2.52, 5.43, 19.85], [-1.26, -0.31, 6.52], [-2.52, 4.76, 6.52], [-8.81, -0.91, 7.44], [-0.0, 1.8, 7.44], [-0.0, 0.89, 8.66], [-8.81, 3.56, 8.66], [-8.81, -0.89, 9.92], [-10.07, -1.78, 9.92], [0.0, 0.89, 11.17], [-8.81, 3.56, 11.17], [-8.81, -0.89, 12.43], [0.0, 1.78, 12.43], [0.0, 0.89, 13.69], [-8.81, 3.56, 13.69], [-8.81, -0.89, 14.95], [0.0, 1.78, 14.95], [0.0, 0.89, 16.21], [-8.81, 3.56, 16.21], [-8.81, -0.89, 17.46], [-10.06, -1.78, 17.46], [-0.0, 0.86, 18.75], [-8.81, 3.59, 18.75], [-8.81, -0.98, 19.85], [-10.07, -1.69, 19.85], [-8.81, -0.31, 6.52], [-0.0, 1.2, 6.52], [-8.81, 2.65, 7.44], [-0.0, 5.36, 7.44], [-0.0, 4.44, 8.66], [-8.81, 0.0, 8.66], [-8.81, 2.67, 9.92], [-10.07, 1.78, 9.92], [0.0, 4.45, 11.17], [-8.81, 0.0, 11.17], [-8.81, 2.67, 12.43], [0.0, 5.34, 12.43], [0.0, 4.45, 13.69], [-8.81, 0.0, 13.69], [-8.81, 2.67, 14.95], [0.0, 5.34, 14.95], [0.0, 4.45, 16.21], [-8.81, 0.0, 16.21], [-8.81, 2.67, 17.46], [-0.0, 5.34, 17.46], [0.0, 4.42, 18.75], [-8.81, 0.03, 18.75], [-8.81, 2.58, 19.85], [-0.0, 5.43, 19.85], [-8.81, 3.25, 6.52], [-0.0, 4.76, 6.52], [-1.01, 6.4, 44.9], [-9.06, 1.64, 43.65], [-9.06, 1.63, 40.86], [-3.02, 2.83, 39.61], [-9.06, 1.64, 36.52], [-1.01, 4.0, 35.28], [-1.01, 4.0, 32.48], [-9.06, 1.65, 31.24], [-1.01, 4.02, 28.15], [-9.06, -0.75, 26.91], [-7.05, 2.81, 24.12], [-1.01, 4.01, 22.87], [-5.03, -0.72, 44.9], [-3.02, 5.2, 43.65], [-3.02, 5.19, 40.86], [-7.05, 2.83, 39.61], [-3.02, 5.2, 36.52], [-5.04, 4.0, 35.28], [-5.04, 4.0, 32.48], [-3.02, 5.21, 31.24], [-5.04, 4.02, 28.15], [-3.02, 2.81, 26.91], [-1.01, 6.37, 24.12], [-5.04, 4.01, 22.88], [-3.02, 2.84, 44.9], [-1.01, 1.64, 43.65], [-1.01, 1.63, 40.86], [-5.04, -0.72, 39.61], [-1.01, 1.64, 36.52], [-3.02, 0.44, 35.28], [-3.02, 0.45, 32.48], [-1.01, 1.65, 31.24], [-3.02, 0.46, 28.15], [-1.01, 6.37, 26.91], [-9.06, -0.75, 24.12], [-3.02, 0.45, 22.88], [-9.06, -0.72, 44.9], [-7.05, -1.92, 43.65], [-7.05, -1.93, 40.86], [-1.01, 6.39, 39.61], [-7.05, -1.92, 36.52], [-9.06, 4.0, 35.28], [-9.06, 4.0, 32.48], [-7.05, -1.91, 31.24], [-9.06, 4.02, 28.15], [-7.05, 2.81, 26.91], [-5.04, -0.75, 24.12], [-9.06, 4.01, 22.87], [-7.05, 2.84, 44.9], [-5.03, 1.64, 43.65], [-5.04, 1.63, 40.86], [-9.06, -0.72, 39.61], [-5.04, 1.64, 36.52], [-7.05, 0.44, 35.28], [-7.05, 0.45, 32.48], [-5.04, 1.65, 31.24], [-7.05, 0.46, 28.15], [-5.04, -0.74, 26.91], [-3.02, 2.81, 24.12], [-7.05, 0.45, 22.88]], "largest_force_eV_per_A": 0.158}, "spins_of_the_dangling_bonds": ["from a start with alternating spins, and in our DFT code's spheres, the 16 atoms with dangling bonds on C's joining face keep 0.26 µB, of both signs, when it's bare, and 0.25 µB, of both signs, in the joined cell", "spin on the dangling bonds of its joining face lowers C's bare slab by 0.34 J/m², once it's relaxed again", "starting the dangling bonds with spin lowers the joined cell by 0.30 J/m², once it's relaxed again"], "notes_on_the_results": {"warnings": ["Alone, the slab of C has states deep in its gap, as a face that isn't fully reconstructed does. Its bare levels, the dipole and the work may therefore be far from a real surface's, and so may the line-up where the crystals hardly bond.", "The dangling bonds' spins were started only in the collinear ways that the method names, on structures that were found without them. r²SCAN often favours magnetism too much, and the real face may have none."]}, "run_times": ["structure search with the learned potential PET-MAD and D3 (252 atoms): 727 s on 16 vCPUs (Intel Xeon).", "r²SCAN+rVV10 potentials and edges of a bulk crystal in our DFT code, 2 runs (2 to 4 atoms): 7 to 8 s each on 16 vCPUs (AMD EPYC, Intel Xeon).", "HSE06 band edges of a bulk crystal in our DFT code, 2 runs (2 to 4 atoms): 4 to 13 s each on 16 vCPUs (AMD EPYC).", "r²SCAN+rVV10 relaxation of a slab in our DFT code, 3 runs (60 to 252 atoms): 45 to 1,060 s each on 16 vCPUs (AMD EPYC).", "r²SCAN+rVV10 single point of a slab in our DFT code, 3 runs (60 to 252 atoms): 48 to 234 s each on 16 vCPUs (AMD EPYC).", "r²SCAN+rVV10 single point of a slab, from further starts of its spins, in our DFT code, 4 runs (192 to 252 atoms): 102 to 989 s each on 16 vCPUs (AMD EPYC, Intel Xeon).", "r²SCAN+rVV10 relaxation of a slab, from further starts of its spins, in our DFT code, 2 runs (192 to 252 atoms): 2,879 to 3,731 s each on 16 vCPUs (AMD EPYC, Intel Xeon).", "HSE06 band edges of C, at listed points and over the zone, in our DFT code (2 atoms): 6 s on 16 vCPUs (AMD EPYC).", "HSE06 band edges of InSe, at listed points and over the zone, in our DFT code (4 atoms): 20 s on 16 vCPUs (AMD EPYC)."]}